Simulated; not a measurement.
{"formula": "GeAsTe3", "space_group": "P-31m", "property": "Seebeck coefficient against doping and temperature", "of": {"carriers": "holes"}, "method": {"name": "Boltzmann equation at a constant relaxation time, on r²SCAN's bands with spin–orbit coupling and without rVV10", "program": "The DFT code and BoltzTraP2 26.3.1", "known_error": "In our tests on 18 doped crystals with gaps under 1 eV in r²SCAN, it missed 76 measured coefficients by 24 μV/K in the median, and nine in ten by under 100."}, "notes": ["The undoped values hang on the gap, and the coefficient above all on the assumption that electrons and holes have the same relaxation time. At 300 K they hold only for a perfect crystal, since a real one's defects can outnumber so few carriers.", "Each mass is that of one parabolic band with as many holes and the same conductivity or Seebeck coefficient. Those are of the holes alone, and count the undoped crystal's own among them.", "The values without an axis are for grains of all orientations side by side.", "While one sign of carrier conducts, the coefficient depends on how the relaxation time changes with energy, and not on its length. The second set of values has scattering in proportion to the density of states, which in doped crystals missed measurements by more, nearly always falling short, and sometimes had the wrong sign.", "The highest power factor is sought among the dopings of 10¹⁷ to 10²¹ per cm³ that give the coefficient the carriers' own sign, and leave the Fermi level within 0.5 eV of the gap.", "Doping only moves the Fermi level in the static crystal's bands, which is crude at 10²¹ per cm³. Phonon drag and polarons are left out, and whether the crystal can be so doped or so heated isn't calculated."], "caution": "Some of these results are doubtful; see the notes after them.", "values": {"net_doping_per_cm3": [1e+18, 1e+19, 1e+20, 1e+21], "seebeck_coefficient_microvolt_per_K": {"300 K": [543, 346, 155, 34], "600 K": [9, 382, 222, 66], "900 K": [-73, 98, 254, 92]}, "seebeck_coefficient_with_scattering_by_density_of_states_microvolt_per_K": {"300 K": [486, 325, 144, 15], "600 K": [-272, 22, 195, 33], "900 K": [-172, -166, 150, 52]}, "seebeck_coefficient_by_axis_microvolt_per_K": {"a": {"300 K": [540, 344, 155, 36], "600 K": [-27, 379, 225, 69], "900 K": [-89, 80, 258, 96]}, "c": {"300 K": [549, 351, 156, 28], "600 K": [121, 390, 215, 56], "900 K": [-25, 148, 247, 80]}}, "conductivity_over_relaxation_time_1e18_per_ohm_m_s": {"300 K": [0.06, 0.6, 5.7, 47], "600 K": [0.21, 0.57, 5.3, 46], "900 K": [1.2, 1.2, 5.1, 44]}, "conductivity_over_relaxation_time_by_axis_1e18_per_ohm_m_s": {"a": {"300 K": [0.063, 0.62, 5.8, 51], "600 K": [0.23, 0.59, 5.5, 50], "900 K": [1.4, 1.3, 5.4, 48]}, "c": {"300 K": [0.055, 0.55, 5.4, 38], "600 K": [0.15, 0.52, 4.9, 37], "900 K": [0.9, 0.96, 4.5, 35]}}, "undoped_seebeck_coefficient_microvolt_per_K": {"300 K": -343, "600 K": -156, "900 K": -92}, "undoped_seebeck_coefficient_with_scattering_by_density_of_states_microvolt_per_K": {"300 K": -526, "600 K": -254, "900 K": -171}, "undoped_seebeck_coefficient_by_axis_microvolt_per_K": {"a": {"300 K": -388, "600 K": -180, "900 K": -107}, "c": {"300 K": -111, "600 K": -69, "900 K": -46}}, "undoped_conductivity_over_relaxation_time_1e18_per_ohm_m_s": {"300 K": 0.0033, "600 K": 0.23, "900 K": 1.2}, "undoped_conductivity_over_relaxation_time_by_axis_1e18_per_ohm_m_s": {"a": {"300 K": 0.0041, "600 K": 0.27, "900 K": 1.4}, "c": {"300 K": 0.0016, "600 K": 0.15, "900 K": 0.91}}, "undoped_carriers_of_each_sign_per_cm3": {"300 K": 1e+16, "600 K": 1.1e+18, "900 K": 8e+18}, "fermi_level_below_the_valence_band_top_eV": {"300 K": [-0.1, -0.04, 0.03, 0.26], "600 K": [-0.23, -0.14, -0.01, 0.25], "900 K": [-0.26, -0.22, -0.06, 0.23]}, "conductivity_mass_in_electron_masses": {"300 K": [0.47, 0.47, 0.5, 0.6], "600 K": [0.52, 0.52, 0.53, 0.61], "900 K": [0.55, 0.55, 0.56, 0.65]}, "seebeck_mass_in_electron_masses": {"300 K": [1.5, 1.5, 1.4, 1.1], "600 K": [null, 1.3, 1.3, 1.1], "900 K": [1.2, 1.2, 1.2, 1.1]}, "highest_power_factor_over_relaxation_time_1e10_W_per_m_K2_s": {"300 K": 14, "600 K": 29, "900 K": 45}, "doping_at_that_power_factor_per_cm3": {"300 K": 9e+19, "600 K": 2e+20, "900 K": 4e+20}, "seebeck_coefficient_at_that_power_factor_microvolt_per_K": {"300 K": 164, "600 K": 161, "900 K": 156}, "gap_of_these_bands_eV": 0.34}, "structure": {"cell": {"a": 7.033, "c": 7.112}, "sites": [["Ge", "2e", 0, 0, 0.1668], ["As", "2c", "1/3", "2/3", 0], ["Te", "6k", 0.355, 0, 0.2624]], "relaxed_in": "r²SCAN+rVV10", "starting_structure": "a guess, made by putting other elements into another crystal's structure, and relaxing or resizing it with learned potentials"}, "ground_state": {"method": "r²SCAN+rVV10", "program": "dft", "energy_above_hull_meV_per_atom": 15, "magnetic_order": "none"}, "notes_on_the_results": {"notes": ["The undoped crystal's own electrons and holes change the coefficient by 10 μV/K or more up to 10¹⁹ per cm³ at 600 K and up to 10²⁰ at 900 K, and the second set's often at heavier doping and lower temperature too. Those values, of which some even have their sign reversed, hang on the gap, and on giving electrons and holes the same relaxation time. r²SCAN usually makes a gap too narrow. HSE06 gives these bands a gap of 0.53 eV.", "The bands have a gap of 0.34 eV, against a gap of 0.44 eV without spin–orbit coupling.", "Within 0.3 eV of their top, the valence bands have maxima at a point near k = (0.1, 0.1, 0.4) (6 valleys). Here k is in the reciprocal axes of the conventional cell. Valleys with a barrier of under 15 meV between them count as one. Where two bands cross, the interpolation can make the crossing look like a valley.", "The sums count the calculated bands' states within 1.2 eV of the band edges, with BoltzTraP2's limit on the Fermi function's argument (fd._FD_XMAX) set to 60. For the second set, our script finds the mean squared velocity at each energy in bins of 0.005 meV, on up to eight randomly shifted k-meshes.", "BoltzTraP2 interpolated the bands from 322 k-points that symmetry leaves distinct, and misses further points near the edges by about 1 meV. As a check, the sums were repeated with those further points in the interpolation, with other random shifts. That changes the given tables of Seebeck coefficients and conductivities by 1% or less, with a coefficient's size taken as at least 86 μV/K and at most 500. A Seebeck mass is also null where the coefficient is under 10 μV/K in size.", "The remaining notes are on the crystal's structure and ground state.", "In r²SCAN+rVV10, a gap as narrow as this crystal's is often half the real one, or less."]}, "run_times": {"this_property": ["r²SCAN single point, 2 runs (10 atoms): 7 s (4×4×4 k-mesh) and 9 s (150 k-points) on 4 vCPUs (AMD EPYC).", "r²SCAN single point with band energies (10 atoms, 81 k-points, bands at 66 k-points): 8 s on 16 vCPUs (AMD EPYC).", "r²SCAN single point with band energies, 4 runs (10 atoms, 81 k-points): from 9 s to 11 s (both of those: bands at 21 k-points) on 4 vCPUs (AMD EPYC), summing to 39 s.", "r²SCAN+SOC single point with band energies, 4 runs (10 atoms, 4×4×4 k-mesh): from 17 s (bands at 24 k-points) to 77 s (bands at 199 k-points) on 16 vCPUs (AMD EPYC), summing to 2.5 min.", "BoltzTraP2, band interpolation and Boltzmann transport, 2 runs (10 atoms, 9 bands): 17 s (354 irreducible k-points) and 19 s (322 irreducible k-points) on 4 vCPUs (AMD EPYC).", "BoltzTraP2, band interpolation and search for valleys (10 atoms, 9 bands, 322 irreducible k-points): 7 s on 4 vCPUs (AMD EPYC).", "Together these used 49 vCPU-minutes."]}}